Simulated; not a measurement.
{"series": "Wet etching by H₂F₃⁻, with 3 further water molecules: Si(OH)₂ in a ring of O and SiH₂", "what_changes": "the ring's size", "about": "These values are gathered from the members' own records, and the series may have further members that aren't given here. A pair of members is compared in the methods that have both. The methods disagree on it if two put it in opposite orders, each by more than any stated margin, and it's otherwise too close to tell if one is within that margin. Signs are counted likewise. A percentage is null where the mean size is within the margin. Agreement between methods doesn't show that they're right.", "quantities": [{"quantity": "the free-energy barrier at 25 °C, in kJ/mol, as the largest rise from the separate reactants, their complex or an intermediate", "methods_and_checks": ["Each cluster is a free molecule, whose name gives the bond that breaks after a dash, or as atoms 1 and 2 of its SMILES, and one step's rate isn't a film's etch rate. The functionals' values are def2-TZVPD single points by PySCF 2.15.1, in SMD water unless another continuum is named, on B3LYP-D4's structures, which a learned potential proposed, and with B3LYP-D4's vibrations. Any CCSD(T) is Psi4 1.11's DLPNO, with MP2's correction to the basis limit and ωB97M-V's solvation. The separate reactants are the cluster alone, and the etchant with its waters, each at 1 mol/L but for water, which is pure. Every method's barrier is along the path whose top is the lowest found by ωB97M-V, though it may start from a minimum beside that path, and every method's highest free energy is on that same path, which needn't be the lowest by the other methods. These calculations missed their check against measurements. ωB97M-V's barriers are 13 kJ/mol (17%) off on average for molecules in water, and order 49 of 53 clearly different pairs rightly, but its differences are about as far off as the measured ones are large. Against films' etch rates it's 27 kJ/mol (30%) off for Si, Ge and their compounds, and 44 (54%) too low for metals' oxides. It orders only 24 of 35 clear pairs of films rightly, and wrongly makes nitride faster than silica in dilute HF, and Ge slower than Si in H₂O₂."], "members": [{"member": "Si(OH)₂–O in the ring Si(OH)₂O(SiH₂O)", "note": "Associative.", "ωB97M-V": 23.2, "PBE0-D3(BJ)": 24.8, "r²SCAN-D4": 18.3, "LC-ωPBE-D3(BJ)": 30.3, "ωB97M-V in C-PCM": 29.7}, {"member": "Si(OH)₂–O in the ring Si(OH)₂O(SiH₂O)₂", "note": "Associative.", "ωB97M-V": 52.7, "PBE0-D3(BJ)": 53.1, "r²SCAN-D4": 40.8, "LC-ωPBE-D3(BJ)": 56.3, "ωB97M-V in C-PCM": 61.7}, {"member": "Si(OH)₂–O in the ring Si(OH)₂O(SiH₂O)₃", "note": "Associative.", "ωB97M-V": 38.6, "PBE0-D3(BJ)": 47.2, "r²SCAN-D4": 31.1, "LC-ωPBE-D3(BJ)": 47.5, "ωB97M-V in C-PCM": 49.4}, {"member": "Si(OH)₂–O in the ring Si(OH)₂O(SiH₂O)₄", "note": "Associative.", "ωB97M-V": 36.4, "PBE0-D3(BJ)": 44.1, "r²SCAN-D4": 33.1, "LC-ωPBE-D3(BJ)": 46.0, "ωB97M-V in C-PCM": 44.0}], "agreement": {"margin": 4.0, "all methods": {"on_each_member's_sign": {"agree": 4, "disagree": 0}, "on_each_pair's_order": {"agree": 5, "disagree": 0, "too_close_to_tell": 1}}, "PBE0-D3(BJ) against ωB97M-V": {"on_each_member's_sign": {"agree": 4, "disagree": 0}, "on_each_pair's_order": {"agree": 5, "disagree": 0, "too_close_to_tell": 1}, "mean_difference": 4.58, "mean_absolute_difference_as_percent_of_the_mean_size": 12.1, "mean_absolute_difference_in_changes_between_members_as_percent_of_their_mean_size": 33.8}, "r²SCAN-D4 against ωB97M-V": {"on_each_member's_sign": {"agree": 4, "disagree": 0}, "on_each_pair's_order": {"agree": 5, "disagree": 0, "too_close_to_tell": 1}, "mean_difference": -6.9, "mean_absolute_difference_as_percent_of_the_mean_size": 18.3, "mean_absolute_difference_in_changes_between_members_as_percent_of_their_mean_size": 31.3}, "LC-ωPBE-D3(BJ) against ωB97M-V": {"on_each_member's_sign": {"agree": 4, "disagree": 0}, "on_each_pair's_order": {"agree": 5, "disagree": 0, "too_close_to_tell": 1}, "mean_difference": 7.3, "mean_absolute_difference_as_percent_of_the_mean_size": 19.4, "mean_absolute_difference_in_changes_between_members_as_percent_of_their_mean_size": 21.8}, "ωB97M-V in C-PCM against ωB97M-V": {"on_each_member's_sign": {"agree": 4, "disagree": 0}, "on_each_pair's_order": {"agree": 5, "disagree": 0, "too_close_to_tell": 1}, "mean_difference": 8.47, "mean_absolute_difference_as_percent_of_the_mean_size": 22.5, "mean_absolute_difference_in_changes_between_members_as_percent_of_their_mean_size": 15.8}}}, {"quantity": "the path's highest free energy above the separate reactants at 25 °C, in kJ/mol", "methods_and_checks": ["Each cluster is a free molecule, whose name gives the bond that breaks after a dash, or as atoms 1 and 2 of its SMILES, and one step's rate isn't a film's etch rate. The functionals' values are def2-TZVPD single points by PySCF 2.15.1, in SMD water unless another continuum is named, on B3LYP-D4's structures, which a learned potential proposed, and with B3LYP-D4's vibrations. Any CCSD(T) is Psi4 1.11's DLPNO, with MP2's correction to the basis limit and ωB97M-V's solvation. The separate reactants are the cluster alone, and the etchant with its waters, each at 1 mol/L but for water, which is pure. Every method's barrier is along the path whose top is the lowest found by ωB97M-V, though it may start from a minimum beside that path, and every method's highest free energy is on that same path, which needn't be the lowest by the other methods. These calculations missed their check against measurements. ωB97M-V's barriers are 13 kJ/mol (17%) off on average for molecules in water, and order 49 of 53 clearly different pairs rightly, but its differences are about as far off as the measured ones are large. Against films' etch rates it's 27 kJ/mol (30%) off for Si, Ge and their compounds, and 44 (54%) too low for metals' oxides. It orders only 24 of 35 clear pairs of films rightly, and wrongly makes nitride faster than silica in dilute HF, and Ge slower than Si in H₂O₂."], "members": [{"member": "Si(OH)₂–O in the ring Si(OH)₂O(SiH₂O)", "ωB97M-V": 23.2, "PBE0-D3(BJ)": 24.8, "r²SCAN-D4": 13.4, "LC-ωPBE-D3(BJ)": 30.3, "ωB97M-V in C-PCM": 29.7}, {"member": "Si(OH)₂–O in the ring Si(OH)₂O(SiH₂O)₂", "ωB97M-V": 52.7, "PBE0-D3(BJ)": 53.1, "r²SCAN-D4": 39.9, "LC-ωPBE-D3(BJ)": 56.3, "ωB97M-V in C-PCM": 61.7}, {"member": "Si(OH)₂–O in the ring Si(OH)₂O(SiH₂O)₃", "ωB97M-V": 38.6, "PBE0-D3(BJ)": 47.2, "r²SCAN-D4": 31.1, "LC-ωPBE-D3(BJ)": 47.5, "ωB97M-V in C-PCM": 49.4}, {"member": "Si(OH)₂–O in the ring Si(OH)₂O(SiH₂O)₄", "ωB97M-V": 36.4, "PBE0-D3(BJ)": 44.1, "r²SCAN-D4": 29.8, "LC-ωPBE-D3(BJ)": 46.0, "ωB97M-V in C-PCM": 44.0}], "agreement": {"margin": 4.0, "all methods": {"on_each_member's_sign": {"agree": 4, "disagree": 0}, "on_each_pair's_order": {"agree": 5, "disagree": 0, "too_close_to_tell": 1}}, "PBE0-D3(BJ) against ωB97M-V": {"on_each_member's_sign": {"agree": 4, "disagree": 0}, "on_each_pair's_order": {"agree": 5, "disagree": 0, "too_close_to_tell": 1}, "mean_difference": 4.58, "mean_absolute_difference_as_percent_of_the_mean_size": 12.1, "mean_absolute_difference_in_changes_between_members_as_percent_of_their_mean_size": 33.8}, "r²SCAN-D4 against ωB97M-V": {"on_each_member's_sign": {"agree": 4, "disagree": 0}, "on_each_pair's_order": {"agree": 5, "disagree": 0, "too_close_to_tell": 1}, "mean_difference": -9.18, "mean_absolute_difference_as_percent_of_the_mean_size": 24.3, "mean_absolute_difference_in_changes_between_members_as_percent_of_their_mean_size": 23.0}, "LC-ωPBE-D3(BJ) against ωB97M-V": {"on_each_member's_sign": {"agree": 4, "disagree": 0}, "on_each_pair's_order": {"agree": 5, "disagree": 0, "too_close_to_tell": 1}, "mean_difference": 7.3, "mean_absolute_difference_as_percent_of_the_mean_size": 19.4, "mean_absolute_difference_in_changes_between_members_as_percent_of_their_mean_size": 21.8}, "ωB97M-V in C-PCM against ωB97M-V": {"on_each_member's_sign": {"agree": 4, "disagree": 0}, "on_each_pair's_order": {"agree": 5, "disagree": 0, "too_close_to_tell": 1}, "mean_difference": 8.47, "mean_absolute_difference_as_percent_of_the_mean_size": 22.5, "mean_absolute_difference_in_changes_between_members_as_percent_of_their_mean_size": 15.8}}}]}